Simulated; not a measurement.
{"reaction": "SiH2Cl2 + CF3 → SiHCl2 + CHF3", "what": "Abstraction in the gas: CF3 takes H from Si.", "about": "One reaction of two uncharged molecules in the gas. The first is a precursor for atomic layer or chemical vapour deposition, a fragment of one or the product of its earlier exchanges, and the other a co-reactant, etchant, by-product or radical that it may meet. Such reactions run where doses overlap, and are only analogues of those on a surface. The reaction was listed by rule, so the same pair may react faster in another way, and its molecules may never have been made. Each is taken as a monomer, though some, such as BH3 and many of Al's, dimerise. Formulas show which atoms are joined, and no multiple bonds.", "method": {"program": "PySCF 2.15.1, in Gaussian basis sets with density fitting. Elements beyond Kr have scalar-relativistic core potentials, and lighter ones no relativity.", "search": "The learned potential OrbMol-v2 searched each molecule's shapes, conformers and spins. It sought the path from random guesses with the bonds half made, and by drawing the free molecules together, and followed each saddle down on both sides. Isomers of one complex are taken to interconvert freely.", "structures": "The lowest few forms of each molecule and the lowest path's saddles were relaxed in ωB97X-D3(BJ), in def2-TZVP with def2-SVP on C and H. So were that path's intermediates, and the reactants' complex and the deepest one where the potential binds them by over 34 kJ/mol, in one whole spin. That functional also gave the harmonic vibrations (by finite differences), the dipoles, the Mayer bond orders and the Hirshfeld charges, whose free atoms are spherical, spin-restricted Hartree–Fock ones.", "energies": "Single points on those structures in def2-TZVPD, with no counterpoise correction. ωB97M-V is the main method, and each molecule has the spin that is lowest in it. Open shells are unrestricted, and so is a singlet saddle, pair's complex or molecule with a partly filled d shell, where ωB97X-D3(BJ) finds that lower. Those states were tested for stability only in that functional, from which the others start. The d⁰ molecules of Cr, Ru and Os were tested too, unless a doubt says otherwise, but are taken as open shells only where all four functionals prefer that by 8 kJ/mol or more, since exact exchange favours it. Other singlet molecules are restricted and untested. r²SCAN has no exact exchange, and usually puts barriers too low. Spin–orbit coupling is left out, but for the levels of free O, OH and halogen atoms, which are from separate first-order PBE0 runs in our DFT code.", "CCSD(T)": "On restricted Hartree–Fock orbitals with a frozen core, in def2-TZVPP, plus MP2's change on going to def2-QZVPP. It isn't extrapolated to a complete basis. Transition metals' outer s and p shells, and the d shells of Ga to Br and In to I, are correlated in these valence bases with no counterpoise correction, which overbinds their saddles and complexes (by up to 26 kJ/mol, or 39%, in a few tests in MP2).", "thermal_terms": "Ideal gases at 1 bar, of rigid rotors with unscaled harmonic vibrations, each in one conformer. The entropy of modes under about 100 cm⁻¹ is damped by Grimme's formula. All the methods share these terms.", "rates": "Transition-state theory from the free reactants over each saddle, with Eckart's tunnelling. That is in series with their meeting, as hard spheres 5 Å across, and with the products' parting, by detailed balance with such a meeting (or for a single product, with its falling apart at kT/h). They're forward rates, in the limit of high pressure, with any complex in a steady state. An error of 10 kJ/mol changes one eightfold at 300 °C. The shared entropies' error can be tenfold too, and isn't in the spread."}, "known_errors": ["Against measurements on small molecules, ωB97M-V missed three of our five marks. Its reaction enthalpies are off by 7 kJ/mol on average (8%) in 27 cases with no transition metal, which passed, and by 20 (24%) in 14 with one, which missed. Its 16 rates of abstraction are off threefold on average, which passed. Its 12 other rates are off twentyfold, and their changes between like cases by 106%, which missed. The worst are its only two of transition metals: Ti(NMe2)4 with NH3 is ten million times too slow, for no known reason, and Fe(CO)4 with H2, which changes spin, 20,000 times too fast. Its 20 activation energies are off by 7 kJ/mol (42%), which missed. In that order CCSD(T), which lacks that Ti case, is off by 6%, 16%, elevenfold, eightfold and 21%. Four more cases have no calculated rate. Nearly all the rates are of silanes and germanes, and none is of Mo, W, Ru, Rh or Ir, nor of an exchange between centres, a silylation, an addition to an oxo or a transfer of O.", "In 47 random cases with a rate, most of them small, a separate search from other random starts gave one over ten times higher in 1 (2%), by 300,000 times, and over ten times lower in 2.", "DFT refines only the potential's lowest saddle for a stage, unless that fails. "], "molecules": {"SiH2Cl2": {"spin": "singlet", "reacting_bonds": ["Si–H 1.47 Å, order 0.94"], "charges_e": ["Si +0.35"], "dipole_D": 1.23, "symmetry_number": 2}, "CF3": {"spin": "doublet", "dipole_D": 0.29, "symmetry_number": 3}, "SiHCl2": {"spin": "doublet", "dipole_D": 1.08, "symmetry_number": 1}, "CHF3": {"spin": "singlet", "reacting_bonds": ["C–H 1.10 Å, order 0.99"], "charges_e": ["C +0.21"], "dipole_D": 1.66, "symmetry_number": 3}}, "reaction_enthalpy_at_298_K_kJ_mol": {"ωB97M-V": -59.2, "PW6B95-D3(BJ)": -60.3, "PBE0-D3(BJ)": -61.6, "r²SCAN-D4": -56.3, "CCSD(T)": -60.6, "range": "5.3 kJ/mol, 9% of their mean size", "signs": "agree"}, "of_which_zero_point_kJ_mol": 9.7, "reaction_entropy_at_298_K_J_mol_K": 4.8, "ωB97M-V_reaction_free_energy_at_1_bar_kJ_mol": {"100 °C": -61.0, "200 °C": -61.3, "300 °C": -61.6, "400 °C": -61.7}, "paths": [{"whole_spin": "doublet", "tries": 240, "path": "The lowest found. A lower one may exist.", "stages": [{"saddle_between": "the reactants' complex and the products' complex, by descents in DFT", "imaginary_mode_cm-1": "1128i", "enthalpy_over_the_free_reactants_at_298_K_kJ_mol": {"ωB97M-V": 19.6, "PW6B95-D3(BJ)": 14.0, "PBE0-D3(BJ)": 7.6, "r²SCAN-D4": 6.5, "CCSD(T)": 26.9, "range": "20.4 kJ/mol, 137% of their mean size", "signs": "agree"}, "of_which_zero_point_kJ_mol": -7.5, "entropy_at_298_K_J_mol_K": -135.4, "parting": ["Si–H 1.61 Å, order 0.67"], "forming": ["C–H 1.56 Å, order 0.31"], "charge_on_the_first_reactants_atoms_e": 0.02, "spin_on_them": 0.37, "structure_Å": "Cl 0.00 0.00 0.00; Si 1.62 0.88 -0.86; H 1.10 2.06 -1.82; H 2.53 1.36 0.20; Cl 2.62 -0.47 -2.02; F -0.03 4.10 -2.09; C 0.57 3.16 -2.80; F 1.60 3.67 -3.46; F -0.30 2.60 -3.65"}]}], "rates": {"°C": [100, 200, 300, 400], "log10_rate_constant_cm3_per_molecule_and_s": {"ωB97M-V": [-16.0, -15.5, -15.1, -14.8], "PW6B95-D3(BJ)": [-15.3, -14.9, -14.6, -14.4], "PBE0-D3(BJ)": [-14.5, -14.3, -14.1, -13.9], "r²SCAN-D4": [-14.3, -14.1, -14.0, -13.9], "CCSD(T)": [-17.0, -16.3, -15.8, -15.4], "range": [2.7, 2.2, 1.8, 1.5]}, "ωB97M-V_log10_chance_per_collision": [-6.6, -6.1, -5.8, -5.5], "ωB97M-V_limited_at_300_°C_by": "a saddle", "ωB97M-V_tunnelling_factor_at_the_highest_saddle": [2.2, 1.6, 1.4, 1.3]}, "run_times": ["search over shapes, conformers and spins, with the learned potential OrbMol-v2, 4 runs (4 to 5 atoms): 11 to 14 s each on 4 vCPUs (AMD EPYC, Intel Xeon).", "ωB97X-D3(BJ) relaxations and vibrations, and single points in four functionals, in PySCF, 4 runs (4 to 5 atoms): 54 to 81 s each on 4 vCPUs (AMD EPYC).", "search for a reaction's path, with the learned potential OrbMol-v2, 2 runs (9 atoms): 226 to 245 s each on 16 vCPUs (AMD EPYC, Intel Xeon).", "ωB97X-D3(BJ) saddle search and vibrations, and single points in four functionals, in PySCF (9 atoms): 1,036 s on 8 vCPUs (AMD EPYC).", "CCSD(T) in a triple-zeta basis, and MP2 in that and a quadruple-zeta one, in PySCF (9 atoms): 3,856 s on 16 vCPUs (AMD EPYC).", "CCSD(T) in a triple-zeta basis, and MP2 in that and a quadruple-zeta one, in PySCF, 4 runs (4 to 5 atoms): 63 to 154 s each on 4 vCPUs (AMD EPYC)."]}